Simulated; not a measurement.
{"material": "P6₃/mmc La(0001) on Pm-3m TlCl(110)", "family": "metals on semiconductors and insulators", "design": {"substrate": "TlCl", "film": "La", "fit": 1}, "method": "One abrupt interface between two stoichiometric slabs in vacuum, at 0 K, with the film strained to the substrate. Indices are on the axes of each space group's standard setting. Each crystal was relaxed beforehand in r²SCAN+rVV10 in VASP. The learned potential PET-MAD ranked its faces and endings, and with D3 chose the arrangement, and but for magnetic metals and some other magnets set the film's thinning and inner displacements and each slab's far face, which DFT holds as they are. r²SCAN+rVV10 in our DFT code (PAW, 480 eV, dipole correction) relaxed up to 6 Å on each side of the interface, and the same atoms of each slab alone, for up to three pairs of endings. The values are those of the pair with the highest work of separation less the cost of its two cuts, which is the potential's less what the bare slabs gain in DFT. Band edges are those of the unstrained bulk crystals in HSE06, plus any spin–orbit shift, lined up by the atoms' potentials in each slab's middle, and followed to the interface along any field there. The spin–orbit shifts of TlCl are HSE06's own, on that build. They're how far the whole zone's edges move, against the mean potential, when the coupling is turned on.", "check_against_measurements": {"summary": "The barriers were compared with published measurements on 249 pairs, whatever face was measured and with a pair's two barriers related by its measured gap, and were 0.45 eV off for electrons and 0.53 for holes (root mean square), with the largest misses on wide gaps. Their differences between two substrates under one metal beat predicting none, though for electrons only narrowly without the gaps of over 5 eV, but those between two metals on one substrate didn't: they were 0.44 eV off against 0.38, though 70% of those measured at 0.2 eV or more had the right sign. The works were compared with those of 62 pairs, mostly from liquid drops on ceramics or glass and then raised by 28% (the median by which the solid metals' calculated surface energies exceed their liquids' measured surface tensions), and were 0.76 J/m² too high on average, most of all on nitrides, SiC and diamond, and their differences were worse than predicting none (1.04 against 0.54 J/m²). The dipole is unchecked. Where two metals' barriers were calculated to differ by 0.65 eV or more, the measured difference was typically a third of that, so a ranking of metals is the calculation's, and may not hold in real contacts. The 25 electron barriers that were calculated at 0.6 eV or less, with 1.5 eV or more for holes, were 0.5 eV too low on average. About a fifth of the library was added after this comparison: most of its magnets, ordered alloys and semimetals, every crystal of over 24 atoms, and those with Pr, Nd or a noble gas. Eleven electron barriers with those metals, seven of them Cr's, were then 0.77 eV off, or 0.43 without Cr on BN, which was 2.2 eV too low. Three more were stopped unfinished.", "properties": {"electron barrier": {"bar": "missed, with an error in a change of substrate of 0.63 eV, against a bar of 0.40 and 1.31 for predicting no change", "least_change_taken_as_resolved": "0.65 eV"}, "hole barrier": {"bar": "missed, with an error in a change of substrate of 0.80 eV, against a bar of 0.40 and 1.71 for predicting no change", "least_change_taken_as_resolved": "0.8 eV"}}, "failed": {"a barrier's change between two metals on one substrate": "an error of 0.44 eV, against a bar of 0.40 and 0.38 for predicting no change", "work of separation": "an error in a change of 1.04 J/m², against a bar of 0.45 and 0.54 for predicting no change"}}, "known_limit": "Against measurements of liquid metals on crystals with a gap, this method's works of separation did worse than predicting no change. They are those of ideal, clean faces, and can be many times the measured ones, above all on diamond, SiC and nitrides.", "warnings": ["Nothing tests how far the two crystals would react in time, or whether this interface could be grown. Other faces, endings or oxygen contents can give very different values."], "caution": "Some of these results are doubtful; see the notes after them.", "substrate": {"formula": "TlCl", "space_group": "Pm-3m", "lattice_lengths_A": [3.796, 3.796, 3.796], "face": "(110)", "cells_in_the_ending": 1, "outer_planes_before_relaxing": "TlCl, TlCl at 2.7 Å", "on_the_relaxed_bare_face": "each element's outermost atom lies at a depth of 0.0 Å for Tl and 0.0 Å for Cl", "hse06_gap_eV": 2.22, "r2scan_rvv10_gap_without_spin_orbit_coupling_eV": 2.37, "spin_orbit_coupling_included": true, "bare_ionisation_energy_eV": 6.05, "bare_electron_affinity_eV": 3.83}, "film": {"formula": "La", "space_group": "P6_3/mmc", "lattice_lengths_A": [3.75, 3.75, 11.956], "face": "(0001)", "cells_in_the_ending": 1, "outer_planes_before_relaxing": "La, La at 3.0 Å", "note": "The lattice lengths are the unstrained crystal's, and the bare levels the strained film's.", "bare_work_function_eV": 3.38}, "fit": "10 cells of La(0001) on 6 of TlCl(110), with [1-100] along [1-11], in 122.3 Å² and 124 atoms; the film is strained by +1.2% and −0.8% in the plane and −0.1% along its normal", "values": {"electron_barrier_eV": null, "hole_barrier_eV": null, "work_of_separation_J_per_m2": null, "shortest_distance_across_A": 2.8, "interface_dipole_eV": null}, "standard_errors": {"electron_barrier_eV": null, "hole_barrier_eV": null, "interface_dipole_eV": null}, "definitions": {"electron_barrier_eV": "The substrate's conduction edge less the Fermi level.", "hole_barrier_eV": "The Fermi level less the substrate's valence edge.", "work_of_separation_J_per_m2": "The energy to part the interface into two relaxed slabs, with the film still strained.", "shortest_distance_across_A": "The shortest distance between an atom of the substrate and one of the film.", "interface_dipole_eV": "How far joining raises the film's levels against the substrate's, from where a common vacuum level puts them.", "standard_errors": "Rough allowances for tied endings, a field in a slab, charge in r²SCAN's bands or a semimetal's gap on the k-mesh. They aren't statistical, and leave out the method's own error."}, "search": ["TlCl ends, before relaxing and in one cell of its face, in TlCl, TlCl at 2.7 Å", "La ends, before relaxing and in one cell of its face, in La, La at 3.0 Å"], "other_endings": [], "bonding": "shortest distance across 2.80 Å (La–Cl, the film's atom first); contacts within 1.17 times their covalent radii and 0.7 Å of both atoms' shortest: La–Cl 17.2 per nm² at 2.80–3.27 Å, La–Tl 8.2 per nm² at 3.27–3.56 Å", "structure": {"cell_A": [[3.796, 5.369, 0.0], [-15.185, 10.737, 0.0], [0.0, 0.0, 43.2]], "symbols": "Tl Cl Tl Cl Tl Cl Tl Cl Tl Cl Tl Cl Tl Cl Tl Cl Tl Cl Tl Cl Tl Cl Tl Cl Tl Cl Tl Cl Tl Cl Tl Cl Tl Cl Tl Cl Tl Cl Tl Cl Tl Cl Tl Cl Tl Cl Tl Cl Tl Cl Tl Cl Tl Cl Tl Cl Tl Cl Tl Cl Tl Cl Tl Cl Tl Cl Tl Cl Tl Cl Tl Cl Tl Cl Tl Cl Tl Cl Tl Cl Tl Cl Tl Cl La La La La La La La La La La La La La La La La La La La La La La La La La La La La La La La La La La La La La La La La", "substrate_atoms": 84, "positions_from_the_learned_potential_A": [[-11.4, 10.74, 7.59], [-9.5, 13.43, 7.66], [-11.39, 13.42, 10.27], [-9.49, 10.74, 10.22], [-11.39, 10.74, 13.02], [-9.49, 13.42, 13.02], [-11.39, 13.42, 15.71], [-9.49, 10.74, 15.71], [-11.39, 10.74, 18.39], [-9.49, 13.42, 18.39], [-11.23, 13.62, 20.84], [-9.47, 10.84, 21.13], [-12.27, 12.64, 23.74], [-9.61, 14.76, 25.24], [-3.81, 10.74, 7.59], [-5.7, 8.06, 7.66], [-7.59, 8.05, 10.27], [-5.7, 5.37, 10.22], [-7.59, 5.37, 13.02], [-5.69, 8.05, 13.02], [-7.59, 8.05, 15.71], [-5.69, 5.37, 15.71], [-7.59, 5.37, 18.39], [-5.69, 8.05, 18.39], [-7.76, 7.81, 21.33], [-5.81, 4.93, 22.21], [-9.67, 8.04, 24.48], [-4.62, 10.54, 25.25], [-7.6, 10.74, 7.59], [-9.5, 8.06, 7.66], [-11.39, 8.05, 10.27], [-5.7, 10.74, 10.22], [-7.59, 10.74, 13.02], [-9.49, 8.05, 13.02], [-11.39, 8.05, 15.71], [-5.69, 10.74, 15.71], [-7.59, 10.74, 18.39], [-9.49, 8.05, 18.39], [-11.25, 8.37, 21.16], [-5.65, 10.64, 21.03], [-7.48, 10.9, 23.21], [-10.07, 11.07, 25.33], [-3.81, 5.37, 7.59], [-1.91, 8.06, 7.66], [-3.79, 8.05, 10.27], [-1.9, 5.37, 10.22], [-3.8, 5.37, 13.02], [-1.9, 8.05, 13.02], [-3.8, 8.05, 15.71], [-1.9, 5.37, 15.71], [-3.8, 5.37, 18.39], [-1.9, 8.05, 18.39], [-4.19, 7.91, 21.39], [-2.03, 5.36, 21.06], [-6.61, 8.0, 24.4], [-2.94, 7.67, 24.56], [3.79, 5.37, 7.59], [1.89, 2.69, 7.66], [0.0, 2.68, 10.27], [-13.29, 10.74, 10.22], [0.0, 0.0, 13.02], [1.9, 2.68, 13.02], [0.0, 2.68, 15.71], [-13.29, 10.74, 15.71], [0.0, 0.0, 18.39], [1.9, 2.68, 18.39], [-0.04, 2.5, 21.31], [-13.24, 10.81, 21.34], [0.43, 3.33, 24.86], [1.97, 6.27, 25.6], [-0.01, 5.37, 7.59], [-1.91, 2.69, 7.66], [-3.79, 2.68, 10.27], [1.9, 5.37, 10.22], [0.0, 5.37, 13.02], [-1.9, 2.68, 13.02], [-3.8, 2.68, 15.71], [1.9, 5.37, 15.71], [0.0, 5.37, 18.39], [-1.9, 2.68, 18.39], [-3.87, 2.94, 20.85], [1.87, 5.27, 21.2], [-0.12, 5.98, 23.11], [-2.83, 4.19, 24.63], [-11.44, 11.66, 35.61], [-12.7, 9.84, 32.85], [0.91, 2.48, 30.02], [-14.33, 11.51, 26.91], [0.71, 3.07, 35.61], [-0.55, 1.25, 32.85], [-2.02, 5.05, 29.82], [-2.31, 3.17, 27.38], [-11.06, 15.41, 35.61], [-12.32, 13.6, 32.85], [1.32, 6.5, 30.15], [1.33, 4.49, 27.84], [-2.33, 5.21, 35.61], [-3.59, 3.4, 32.85], [-4.84, 6.38, 29.54], [-5.47, 4.93, 25.03], [1.09, 6.82, 35.61], [-0.17, 5.01, 32.85], [-1.79, 8.66, 29.31], [-1.16, 6.24, 26.32], [-5.36, 7.36, 35.61], [-6.62, 5.55, 32.85], [-8.03, 8.93, 29.84], [-7.91, 7.0, 27.47], [-1.95, 8.97, 35.61], [-3.21, 7.16, 32.85], [-4.9, 10.32, 29.98], [-4.46, 8.27, 27.09], [-8.4, 9.51, 35.61], [-9.66, 7.69, 32.85], [-11.3, 11.06, 29.77], [-11.1, 9.17, 27.29], [-4.98, 11.12, 35.61], [-6.24, 9.31, 32.85], [-7.7, 12.56, 29.69], [-7.47, 10.68, 26.52], [-8.02, 13.27, 35.61], [-9.28, 11.45, 32.85], [-10.74, 14.86, 30.0], [-10.79, 13.06, 27.33]], "relaxed_positions_A": [[-11.4, 10.74, 7.59], [-9.5, 13.43, 7.66], [-11.39, 13.42, 10.27], [-9.49, 10.74, 10.22], [-11.39, 10.74, 13.02], [-9.49, 13.42, 13.02], [-11.39, 13.42, 15.71], [-9.49, 10.74, 15.71], [-11.39, 10.74, 18.39], [-9.49, 13.42, 18.39], [-11.18, 13.56, 20.95], [-9.4, 10.9, 21.15], [-12.41, 12.64, 23.82], [-9.45, 14.72, 25.23], [-3.81, 10.74, 7.59], [-5.7, 8.06, 7.66], [-7.59, 8.05, 10.27], [-5.7, 5.37, 10.22], [-7.59, 5.37, 13.02], [-5.69, 8.05, 13.02], [-7.59, 8.05, 15.71], [-5.69, 5.37, 15.71], [-7.59, 5.37, 18.39], [-5.69, 8.05, 18.39], [-7.77, 7.66, 21.65], [-5.92, 4.74, 22.02], [-9.72, 7.89, 24.5], [-4.62, 10.43, 25.43], [-7.6, 10.74, 7.59], [-9.5, 8.06, 7.66], [-11.39, 8.05, 10.27], [-5.7, 10.74, 10.22], [-7.59, 10.74, 13.02], [-9.49, 8.05, 13.02], [-11.39, 8.05, 15.71], [-5.69, 10.74, 15.71], [-7.59, 10.74, 18.39], [-9.49, 8.05, 18.39], [-11.16, 8.37, 21.16], [-5.65, 10.55, 20.94], [-7.36, 10.75, 23.16], [-9.96, 11.04, 25.29], [-3.81, 5.37, 7.59], [-1.91, 8.06, 7.66], [-3.79, 8.05, 10.27], [-1.9, 5.37, 10.22], [-3.8, 5.37, 13.02], [-1.9, 8.05, 13.02], [-3.8, 8.05, 15.71], [-1.9, 5.37, 15.71], [-3.8, 5.37, 18.39], [-1.9, 8.05, 18.39], [-4.37, 7.79, 21.29], [-1.99, 5.37, 21.03], [-6.65, 7.9, 24.6], [-3.11, 7.59, 24.47], [3.79, 5.37, 7.59], [1.89, 2.69, 7.66], [0.0, 2.68, 10.27], [-13.29, 10.74, 10.22], [0.0, 0.0, 13.02], [1.9, 2.68, 13.02], [0.0, 2.68, 15.71], [-13.29, 10.74, 15.71], [0.0, 0.0, 18.39], [1.9, 2.68, 18.39], [0.01, 2.52, 21.24], [-13.24, 10.84, 21.22], [0.24, 3.33, 24.71], [1.96, 6.2, 25.56], [-0.01, 5.37, 7.59], [-1.91, 2.69, 7.66], [-3.79, 2.68, 10.27], [1.9, 5.37, 10.22], [0.0, 5.37, 13.02], [-1.9, 2.68, 13.02], [-3.8, 2.68, 15.71], [1.9, 5.37, 15.71], [0.0, 5.37, 18.39], [-1.9, 2.68, 18.39], [-3.81, 2.88, 20.84], [1.9, 5.26, 21.11], [-0.04, 5.97, 23.05], [-2.84, 4.18, 24.55], [-12.53, 13.14, 35.77], [-13.78, 11.33, 33.01], [0.48, 2.68, 30.15], [-14.3, 11.55, 26.77], [-0.38, 4.55, 35.77], [-1.64, 2.74, 33.01], [-2.32, 5.18, 29.78], [-2.44, 3.07, 27.27], [-12.15, 16.9, 35.77], [-13.4, 15.08, 33.01], [0.83, 6.71, 30.22], [1.31, 4.36, 27.67], [-3.41, 6.7, 35.77], [-4.67, 4.88, 33.01], [-5.18, 6.92, 30.15], [-5.56, 4.83, 24.8], [0.0, 8.31, 35.77], [-1.26, 6.49, 33.01], [-1.99, 9.0, 29.21], [-1.26, 6.21, 26.17], [-6.45, 8.84, 35.77], [-7.71, 7.03, 33.01], [-8.44, 9.19, 30.04], [-7.89, 7.02, 27.56], [-3.03, 10.45, 35.77], [-4.29, 8.64, 33.01], [-5.12, 10.63, 30.12], [-4.43, 8.05, 27.19], [-9.49, 10.99, 35.77], [-10.75, 9.18, 33.01], [-11.75, 11.28, 29.98], [-11.01, 9.19, 27.32], [-6.07, 12.6, 35.77], [-7.33, 10.79, 33.01], [-8.11, 12.73, 29.92], [-7.42, 10.65, 26.53], [-9.11, 14.75, 35.77], [-10.37, 12.94, 33.01], [-11.17, 15.14, 30.02], [-10.73, 13.04, 27.26]], "largest_force_eV_per_A": 0.068}, "notes_on_the_results": {"warnings": ["The joined cell has rearranged, moving an atom of Cl in TlCl by 3.9 Å and an atom of La in La by 2.3 Å, and another search could end elsewhere.", "The crystals have begun to react or mix, and the values include that. These atoms have lost at least half of their shortest bonds to their own crystal, and are bonded to the other: 4 Cl of TlCl (from Tl to La) and 2 Tl of TlCl (from Cl to La).", "Alone, the slab of La has rearranged, moving an atom of La by 2.0 Å. Its bare levels are that slab's, and the work is measured against it.", "In the joined cell, through much of the slab of La, some distances between neighbours have changed by about 0.5 Å beyond any strain, so it may no longer have the structure that is named.", "The comparison with measurements had no search of the whole zone, and took every spin–orbit shift from r²SCAN, so it doesn't test how the edges of TlCl are found here."], "why_null": "Values of work_of_separation_J_per_m2, electron_barrier_eV, hole_barrier_eV and interface_dipole_eV that aren't known to be sound are left out."}, "run_times": ["structure search with the learned potential PET-MAD and D3 (124 atoms): 349 s on 16 vCPUs (AMD EPYC).", "r²SCAN+rVV10 potentials and edges of a bulk crystal in our DFT code (2 atoms): 4 s on 16 vCPUs (AMD EPYC).", "HSE06 band edges of a bulk crystal in our DFT code (2 atoms): 4 s on 16 vCPUs (AMD EPYC).", "r²SCAN+rVV10 relaxation of a slab in our DFT code, 3 runs (84 to 124 atoms): 221 to 2,959 s each on 16 vCPUs (Intel Xeon).", "r²SCAN+rVV10 single point of a slab in our DFT code, 2 runs (84 to 124 atoms): 138 to 516 s each on 16 vCPUs (Intel Xeon).", "r²SCAN+rVV10 relaxation of a slab in our DFT code (40 atoms): 1,038 s on 16 vCPUs (Intel Xeon).", "r²SCAN+rVV10 single point of a slab in our DFT code (40 atoms): 410 s on 16 vCPUs (Intel Xeon).", "HSE06 band edges of TlCl, at listed points and over the zone, in our DFT code (2 atoms): 6 s on 16 vCPUs (AMD EPYC).", "HSE06 band edges of TlCl over the zone, without and with spin–orbit coupling, each started from r²SCAN, in our DFT code (2 atoms): 19 s on 16 vCPUs (Intel Xeon)."]}